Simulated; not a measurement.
{"material": "F-43m InAs(110) on Cmce LaOS(201)", "family": "junctions of semiconductors and insulators", "design": {"substrate": "LaOS", "film": "InAs", "fit": 1}, "method": "One abrupt interface between two stoichiometric slabs in vacuum, at 0 K, with the film strained to the substrate. Each crystal was relaxed beforehand in r²SCAN+rVV10 in VASP. The learned potential PET-MAD ranked its faces and endings, and with D3 chose the arrangement, and but for a ferromagnet set the film's thinning and inner displacements and each slab's far face, which DFT holds as they are. r²SCAN+rVV10 in our DFT code (PAW, 480 eV, dipole correction) relaxed up to 6 Å on each side of the interface, and the same atoms of each slab alone, for up to three pairs of endings. The values are those of the pair with the highest work of separation less what its two cuts cost in the potential. Band edges are those of the unstrained bulk crystals in HSE06, plus any spin–orbit shift from r²SCAN in VASP, lined up by the atoms' potentials in each slab's middle, and followed to the interface along any field there.", "check_against_measurements": {"summary": "The valence offsets were compared with published measurements on 103 pairs, whatever face was measured, and the conduction offsets on 40, many of them derived from measured gaps. They were 0.91 and 0.93 eV off (root mean square). Half of the valence offsets were within 0.38 eV, but 19 missed by over 1 eV, and the worst by 3.9 eV. Sorted afterwards, those with a face that is said to be made neutral by a partly filled plane, or with a warning of a field, did no better than predicting no change, and those with a gap of over 6 eV were about 1.2 eV off. The work and the dipole are unchecked. About a fifth of the library was added after this comparison: most of its magnets, ordered alloys and semimetals, every crystal of over 24 atoms, and those with Pr, Nd or a noble gas.", "properties": {"valence offset": {"bar": "missed, with a mean error in a change of 0.92 eV, against a bar of 0.35 and 1.76 for predicting no change", "least_change_taken_as_resolved": "0.95 eV"}, "conduction offset": {"bar": "missed, with a mean error in a change of 0.70 eV, against a bar of 0.35 and 1.42 for predicting no change", "least_change_taken_as_resolved": "0.95 eV"}}}, "known_limit": "An outer plane is only partly filled on LaOS(201) (which keeps O of a plane of O₂). Such a face's bare levels may be far from a real surface's, and so may the line-up where the crystals hardly bond. The comparison with measurements didn't count these among its partly filled polar planes. Our DFT code often warns that a k-mesh, which is shifted off Γ, lacks the crystal's symmetry. For 107 bulk crystals with that warning, the HSE06 gaps were within 0.1 eV of VASP's. Its effect on the slabs is untested.", "warnings": ["Nothing tests whether the two crystals would react, or whether this interface could be grown. Other faces, endings or oxygen contents can give very different values."], "caution": "Some of these results are doubtful; see the notes after them.", "substrate": {"formula": "LaOS", "space_group": "Cmce", "lattice_lengths_A": [13.189, 5.927, 5.923], "face": "(201)", "cells_in_the_ending": 1, "outer_planes_before_relaxing": "O, LaS at 0.4 Å, LaS at 1.8 Å, O₂ at 2.2 Å", "hse06_gap_eV": 2.51, "spin_orbit_coupling_included": true, "bare_ionisation_energy_eV": 4.65, "bare_electron_affinity_eV": 2.14}, "film": {"formula": "InAs", "space_group": "F-43m", "lattice_lengths_A": [6.088, 6.088, 6.088], "face": "(110)", "cells_in_the_ending": 1, "outer_planes_before_relaxing": "InAs, InAs at 2.2 Å", "hse06_gap_eV": 0.29, "spin_orbit_coupling_included": true, "bare_ionisation_energy_eV": 5.12, "bare_electron_affinity_eV": 4.83}, "fit": "4 cells of InAs(110) on 2 of LaOS(201), with [001] along [010], in 105.1 Å² and 196 atoms; the film is strained by +3.0% and −2.6% in the plane and +0.5% along its normal", "values": {"valence_offset_eV": 0.51, "conduction_offset_eV": -1.71, "work_of_separation_J_per_m2": 0.72, "shortest_distance_across_A": 2.13, "interface_dipole_eV": 0.98, "alignment": "straddling (type I), with the lower conduction edge in InAs and the higher valence edge in InAs"}, "standard_errors": {}, "definitions": {"valence_offset_eV": "The film's valence edge less the substrate's.", "conduction_offset_eV": "The film's conduction edge less the substrate's.", "work_of_separation_J_per_m2": "The energy to part the interface into two relaxed slabs, with the film still strained.", "shortest_distance_across_A": "The shortest distance between an atom of the substrate and one of the film.", "interface_dipole_eV": "How far joining raises the film's levels against the substrate's, from where a common vacuum level puts them."}, "search": ["the learned potential PET-MAD, with D3's dispersion, relaxed 32 placings, and has a work of separation of 0.73 J/m² for this one", "LaOS ends, before relaxing and in one cell of its face, in O, LaS at 0.4 Å, LaS at 1.8 Å, O₂ at 2.2 Å", "InAs ends, before relaxing and in one cell of its face, in InAs, InAs at 2.2 Å"], "other_endings": [], "bonding": "shortest distance across 2.13 Å (In–O, the film's atom first); contacts within 1.17 times their covalent radii and 0.7 Å of both atoms' shortest: In–O 1.9 per nm² at 2.13–2.16 Å, In–S 1.9 per nm² at 2.57–2.63 Å, As–La 3.8 per nm² at 2.89–3.52 Å", "structure": {"cell_A": [[5.927, 0.0, 0.0], [0.0, 17.728, 0.0], [0.0, 0.0, 57.6]], "symbols": "O La S S La O O La S S La O O La S S La O O La S S La O O La S S La O O La S S La O O La S S La O O La S S La O O La S S La O O La S S La O O La S S La O O La S S La O O La S S La O O La S S La O O La S S La O O La S S La O O La S S La O O La S S La O In As In As In As In As In As In As In As In As In As In As In As In As In As In As In As In As In As In As In As In As In As In As In As In As In As In As In As In As In As In As In As In As In As In As In As In As In As In As In As In As In As In As In As In As", "substrate_atoms": 108, "positions_from_the_learned_potential_A": [[1.78, 4.88, 7.27], [0.29, 3.35, 7.67], [4.67, 0.84, 7.17], [3.1, 9.41, 8.7], [2.88, 5.38, 9.05], [1.63, 3.46, 9.56], [4.57, 3.62, 9.29], [3.19, 1.59, 9.72], [0.79, 7.49, 9.93], [5.17, 6.52, 11.01], [0.09, 3.4, 11.33], [1.58, 1.47, 11.56], [4.52, 1.61, 11.65], [2.97, 8.54, 11.92], [2.23, 5.52, 12.14], [3.7, 4.49, 13.25], [2.96, 1.43, 13.48], [4.41, 8.43, 13.8], [1.45, 8.43, 13.8], [5.93, 6.57, 14.11], [0.74, 3.5, 14.35], [5.19, 2.51, 15.45], [2.96, 8.31, 15.68], [4.48, 6.45, 16.0], [1.51, 6.45, 16.0], [2.96, 4.59, 16.32], [2.22, 1.52, 16.55], [3.7, 0.53, 17.65], [5.93, 6.34, 17.89], [4.41, 4.47, 18.2], [1.45, 4.47, 18.2], [5.93, 2.61, 18.52], [3.7, 8.41, 18.75], [2.22, 7.42, 19.85], [2.96, 4.36, 20.09], [4.48, 2.49, 20.41], [1.51, 2.49, 20.41], [2.96, 0.63, 20.72], [5.19, 6.43, 20.96], [0.66, 5.41, 22.16], [0.04, 2.39, 22.3], [4.44, 0.47, 22.59], [1.53, 0.57, 22.58], [2.87, 7.47, 22.9], [3.63, 4.39, 23.27], [2.0, 3.49, 24.3], [3.09, 0.6, 24.42], [1.29, 7.32, 24.97], [4.28, 7.49, 24.77], [5.54, 5.53, 25.32], [4.52, 2.53, 26.21], [0.01, 1.27, 25.36], [2.76, 7.67, 26.68], [4.09, 5.97, 27.04], [4.74, 13.74, 7.27], [3.26, 12.21, 7.67], [1.7, 9.71, 7.17], [0.14, 0.54, 8.7], [5.84, 14.24, 9.05], [4.6, 12.33, 9.56], [1.6, 12.49, 9.29], [0.23, 10.46, 9.72], [3.75, 16.35, 9.93], [2.21, 15.38, 11.01], [3.06, 12.27, 11.33], [4.54, 10.33, 11.56], [1.56, 10.48, 11.65], [0.01, 17.4, 11.92], [5.19, 14.38, 12.14], [0.74, 13.36, 13.25], [5.93, 10.29, 13.48], [1.45, 17.29, 13.8], [4.41, 17.29, 13.8], [2.96, 15.43, 14.11], [3.7, 12.37, 14.35], [2.22, 11.38, 15.45], [5.93, 17.18, 15.68], [1.51, 15.31, 16.0], [4.48, 15.31, 16.0], [5.93, 13.45, 16.32], [5.19, 10.39, 16.55], [0.74, 9.4, 17.65], [2.96, 15.2, 17.89], [1.45, 13.34, 18.2], [4.41, 13.34, 18.2], [2.96, 11.47, 18.52], [0.74, 17.27, 18.75], [5.19, 16.28, 19.85], [5.93, 13.22, 20.09], [1.51, 11.36, 20.41], [4.48, 11.36, 20.41], [5.93, 9.49, 20.72], [2.22, 15.29, 20.96], [3.75, 14.31, 22.04], [2.96, 11.24, 22.3], [1.41, 9.34, 22.64], [4.37, 9.34, 22.59], [0.14, 16.37, 22.9], [0.86, 13.35, 23.14], [5.27, 12.29, 24.14], [5.83, 9.3, 24.48], [4.98, 15.87, 24.89], [1.92, 16.31, 24.6], [3.33, 14.35, 25.08], [2.22, 11.32, 25.41], [3.78, 10.39, 26.44], [0.7, 16.07, 26.56], [2.86, 15.36, 27.12], [4.94, 2.28, 49.72], [0.26, 4.5, 50.43], [1.53, 4.5, 48.1], [2.99, 2.28, 47.99], [4.52, 2.27, 45.83], [0.07, 4.49, 45.88], [1.54, 4.48, 43.7], [3.0, 2.27, 43.7], [4.51, 6.7, 41.53], [0.04, 4.48, 41.53], [1.54, 4.48, 39.37], [3.0, 6.7, 39.37], [4.51, 2.27, 37.21], [0.04, 4.48, 37.21], [1.54, 4.48, 35.04], [3.0, 2.27, 35.04], [4.51, 2.28, 32.89], [0.06, 4.5, 32.87], [1.73, 4.49, 30.83], [3.08, 2.25, 30.69], [4.93, 2.42, 28.77], [0.69, 4.45, 28.46], [4.94, 6.71, 49.72], [0.26, 8.93, 50.43], [1.53, 8.93, 48.1], [2.99, 6.71, 47.99], [4.52, 6.71, 45.83], [0.07, 8.92, 45.88], [1.54, 8.92, 43.7], [3.0, 6.7, 43.7], [4.51, 11.13, 41.53], [0.04, 8.92, 41.53], [1.54, 8.92, 39.37], [3.0, 11.13, 39.37], [4.51, 6.7, 37.21], [0.04, 8.92, 37.21], [1.54, 8.92, 35.04], [3.0, 6.7, 35.04], [4.56, 6.74, 32.92], [0.09, 8.95, 32.82], [1.54, 8.93, 30.58], [3.1, 6.75, 30.73], [5.01, 6.41, 28.96], [0.14, 8.84, 28.31], [4.94, 11.14, 49.72], [0.26, 13.36, 50.43], [1.53, 13.36, 48.1], [2.99, 11.14, 47.99], [4.52, 11.14, 45.83], [0.07, 13.35, 45.88], [1.54, 13.35, 43.7], [3.0, 11.13, 43.7], [4.51, 15.56, 41.53], [0.04, 13.35, 41.53], [1.54, 13.35, 39.37], [3.0, 15.56, 39.37], [4.51, 11.13, 37.21], [0.04, 13.35, 37.21], [1.54, 13.35, 35.04], [3.0, 11.13, 35.04], [4.44, 11.11, 32.85], [0.0, 13.29, 32.88], [1.32, 13.35, 30.6], [2.93, 11.18, 30.65], [4.7, 11.15, 28.71], [5.9, 13.47, 28.3], [4.94, 15.58, 49.72], [0.26, 0.06, 50.43], [1.53, 0.06, 48.1], [2.99, 15.57, 47.99], [4.52, 15.57, 45.83], [0.07, 0.06, 45.88], [1.54, 0.05, 43.7], [3.0, 15.56, 43.7], [4.51, 2.27, 41.53], [0.04, 0.05, 41.53], [1.54, 0.05, 39.37], [3.0, 2.27, 39.37], [4.51, 15.56, 37.21], [0.04, 0.05, 37.21], [1.54, 0.05, 35.04], [3.0, 15.56, 35.04], [4.53, 15.54, 32.92], [0.01, 0.07, 32.95], [1.48, 0.08, 30.79], [2.76, 15.52, 30.98], [4.12, 15.44, 28.83], [5.76, 17.68, 28.8]], "relaxed_positions_A": [[1.78, 4.88, 7.27], [0.29, 3.35, 7.67], [4.67, 0.84, 7.17], [3.1, 9.41, 8.7], [2.88, 5.38, 9.05], [1.63, 3.46, 9.56], [4.57, 3.62, 9.29], [3.19, 1.59, 9.72], [0.79, 7.49, 9.93], [5.17, 6.52, 11.01], [0.09, 3.4, 11.33], [1.58, 1.47, 11.56], [4.52, 1.61, 11.65], [2.97, 8.54, 11.92], [2.23, 5.52, 12.14], [3.7, 4.49, 13.25], [2.96, 1.43, 13.48], [4.41, 8.43, 13.8], [1.45, 8.43, 13.8], [5.93, 6.57, 14.11], [0.74, 3.5, 14.35], [5.19, 2.51, 15.45], [2.96, 8.31, 15.68], [4.48, 6.45, 16.0], [1.51, 6.45, 16.0], [2.96, 4.59, 16.32], [2.22, 1.52, 16.55], [3.7, 0.53, 17.65], [5.93, 6.34, 17.89], [4.41, 4.47, 18.2], [1.45, 4.47, 18.2], [5.93, 2.61, 18.52], [3.7, 8.41, 18.75], [2.22, 7.42, 19.85], [2.96, 4.36, 20.09], [4.48, 2.49, 20.41], [1.51, 2.49, 20.41], [2.96, 0.63, 20.72], [5.19, 6.43, 20.96], [0.64, 5.42, 22.17], [0.04, 2.38, 22.3], [4.44, 0.48, 22.59], [1.54, 0.57, 22.59], [2.87, 7.48, 22.92], [3.62, 4.39, 23.27], [2.02, 3.5, 24.33], [3.1, 0.58, 24.44], [1.3, 7.33, 24.98], [4.29, 7.48, 24.79], [5.54, 5.54, 25.31], [4.56, 2.54, 26.17], [0.06, 1.22, 25.39], [2.77, 7.64, 26.69], [4.1, 5.94, 27.06], [4.74, 13.74, 7.27], [3.26, 12.21, 7.67], [1.7, 9.71, 7.17], [0.14, 0.54, 8.7], [5.84, 14.24, 9.05], [4.6, 12.33, 9.56], [1.6, 12.49, 9.29], [0.23, 10.46, 9.72], [3.75, 16.35, 9.93], [2.21, 15.38, 11.01], [3.06, 12.27, 11.33], [4.54, 10.33, 11.56], [1.56, 10.48, 11.65], [0.01, 17.4, 11.92], [5.19, 14.38, 12.14], [0.74, 13.36, 13.25], [5.93, 10.29, 13.48], [1.45, 17.29, 13.8], [4.41, 17.29, 13.8], [2.96, 15.43, 14.11], [3.7, 12.37, 14.35], [2.22, 11.38, 15.45], [5.93, 17.18, 15.68], [1.51, 15.31, 16.0], [4.48, 15.31, 16.0], [5.93, 13.45, 16.32], [5.19, 10.39, 16.55], [0.74, 9.4, 17.65], [2.96, 15.2, 17.89], [1.45, 13.34, 18.2], [4.41, 13.34, 18.2], [2.96, 11.47, 18.52], [0.74, 17.27, 18.75], [5.19, 16.28, 19.85], [5.93, 13.22, 20.09], [1.51, 11.36, 20.41], [4.48, 11.36, 20.41], [5.93, 9.49, 20.72], [2.22, 15.29, 20.96], [3.73, 14.32, 22.04], [2.96, 11.24, 22.3], [1.41, 9.34, 22.64], [4.37, 9.34, 22.6], [0.14, 16.37, 22.91], [0.84, 13.34, 23.15], [5.26, 12.29, 24.16], [5.83, 9.3, 24.48], [4.96, 15.84, 24.9], [1.9, 16.31, 24.61], [3.28, 14.35, 25.1], [2.22, 11.32, 25.41], [3.76, 10.37, 26.47], [0.68, 16.08, 26.59], [2.84, 15.37, 27.14], [4.93, 2.28, 49.74], [0.25, 4.5, 50.45], [1.52, 4.5, 48.12], [2.98, 2.28, 48.02], [4.52, 2.27, 45.85], [0.06, 4.49, 45.9], [1.53, 4.48, 43.72], [2.99, 2.27, 43.72], [4.5, 6.7, 41.56], [0.03, 4.49, 41.56], [1.53, 4.48, 39.39], [2.99, 6.7, 39.39], [4.5, 2.27, 37.23], [0.03, 4.49, 37.23], [1.53, 4.48, 35.07], [2.99, 2.27, 35.07], [4.51, 2.27, 32.91], [0.05, 4.5, 32.9], [1.72, 4.49, 30.85], [3.08, 2.25, 30.71], [4.92, 2.45, 28.77], [0.71, 4.44, 28.46], [4.93, 6.71, 49.74], [0.25, 8.93, 50.45], [1.52, 8.93, 48.12], [2.98, 6.71, 48.02], [4.52, 6.71, 45.85], [0.06, 8.92, 45.9], [1.53, 8.92, 43.72], [2.99, 6.7, 43.72], [4.5, 11.13, 41.56], [0.03, 8.92, 41.56], [1.53, 8.92, 39.39], [2.99, 11.13, 39.39], [4.5, 6.7, 37.23], [0.03, 8.92, 37.23], [1.53, 8.92, 35.07], [2.99, 6.7, 35.07], [4.56, 6.75, 32.94], [0.08, 8.95, 32.84], [1.54, 8.92, 30.6], [3.11, 6.74, 30.74], [5.03, 6.4, 28.96], [0.16, 8.84, 28.33], [4.93, 11.14, 49.74], [0.25, 13.36, 50.45], [1.52, 13.36, 48.12], [2.98, 11.14, 48.02], [4.52, 11.14, 45.85], [0.06, 13.35, 45.9], [1.53, 13.35, 43.72], [2.99, 11.13, 43.72], [4.5, 15.56, 41.56], [0.03, 13.35, 41.56], [1.53, 13.35, 39.39], [2.99, 15.56, 39.39], [4.5, 11.13, 37.23], [0.03, 13.35, 37.23], [1.53, 13.35, 35.07], [2.99, 11.13, 35.07], [4.43, 11.11, 32.87], [-0.0, 13.29, 32.9], [1.31, 13.35, 30.6], [2.93, 11.18, 30.67], [4.71, 11.14, 28.73], [5.89, 13.46, 28.3], [4.93, 15.58, 49.74], [0.25, 0.06, 50.45], [1.52, 0.06, 48.12], [2.98, 15.58, 48.02], [4.52, 15.57, 45.85], [0.06, 0.06, 45.9], [1.53, 0.05, 43.72], [2.99, 15.56, 43.72], [4.5, 2.27, 41.56], [0.03, 0.05, 41.56], [1.53, 0.05, 39.39], [2.99, 2.27, 39.39], [4.5, 15.56, 37.23], [0.03, 0.05, 37.23], [1.53, 0.05, 35.07], [2.99, 15.56, 35.07], [4.53, 15.53, 32.94], [0.01, 0.06, 32.97], [1.48, 0.08, 30.79], [2.75, 15.52, 31.0], [4.11, 15.43, 28.85], [5.73, 17.7, 28.82]], "largest_force_eV_per_A": 0.044}, "notes_on_the_results": {"warnings": ["r²SCAN all but closes InAs's gap, so its edges are less sure.", "The interface has rearranged, moving an atom of O in LaOS by 1.8 Å. The work includes that, and another search could end elsewhere."]}, "run_times": ["structure search with the learned potential PET-MAD and D3 (196 atoms): 378 s on 16 vCPUs (AMD EPYC).", "r²SCAN+rVV10 potentials and edges of a bulk crystal in our DFT code, 2 runs (2 to 12 atoms): 4 to 8 s each on 16 vCPUs (AMD EPYC).", "HSE06 band edges of a bulk crystal in our DFT code, 2 runs (2 to 12 atoms): 6 to 12 s each on 16 vCPUs (AMD EPYC).", "r²SCAN+rVV10 relaxation of a slab in our DFT code, 3 runs (88 to 196 atoms): 124 to 843 s each on 16 vCPUs (AMD EPYC).", "r²SCAN+rVV10 single point of a slab in our DFT code, 3 runs (88 to 196 atoms): 137 to 366 s each on 16 vCPUs (AMD EPYC, Intel Xeon)."]}